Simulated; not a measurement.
{"formula": "RbPt3AlO8", "space_group": "Cm", "property": "effective masses", "method": {"name": "r²SCAN without spin–orbit coupling or phonons, as the bare bands' conductivity masses, averaged over each edge's carriers at 300 K", "program": "The DFT code and BoltzTraP2 26.3.1"}, "notes": ["A carrier's mass is the harmonic mean over directions.", "The distance to the next band is the least at one k-point, among the states within 0.1 eV of the edge.", "Spin–orbit coupling on its heavy atoms can change the masses markedly.", "Coordinates of k are in the reciprocal axes of the conventional cell.", "The remaining notes are on the crystal's structure and ground state.", "In our tests on compounds of Rh, Ir, Pd, Pt or Au with oxygen or a halogen, the gap in r²SCAN was typically 30 to 50% narrower than HSE06's, which may itself be too wide."], "caution": "Some of these results are doubtful; see the notes after them.", "structure": {"cell": {"a": 14.363, "b": 3.083, "c": 9.697, "beta": 133.94}, "sites": [["Rb", "2a", 0, 0, 0], ["Pt", "2a", 0.1344, 0, 0.8032], ["Pt", "2a", 0.6634, 0, 0.5027], ["Pt", "2a", 0.8497, 0, 0.1772], ["Al", "2a", 0.3357, 0, 0.485], ["O", "2a", 0.0415, 0, 0.3468], ["O", "2a", 0.2899, 0, 0.6359], ["O", "2a", 0.345, 0, 0.3026], ["O", "2a", 0.3358, 0, 0.0247], ["O", "2a", 0.6535, 0, 0.9598], ["O", "2a", 0.6151, 0, 0.6555], ["O", "2a", 0.7131, 0, 0.3558], ["O", "2a", 0.9437, 0, 0.6206]], "relaxed_in": "r²SCAN", "starting_structure": "a guess, made by putting other elements into another crystal's structure, and relaxing or resizing it with learned potentials"}, "values": {"electron_mass_mₑ": 4.3, "electron_masses_by_direction_mₑ": {"at 2° from c": 2.5, "along b": 4.3, "at 2° from the normal to the bc plane": 15}, "electron_density_of_states_mass_mₑ": 6.6, "effective_density_of_conduction_states_at_300_K_per_cm3": 4.2e+20, "conduction_bottom_at": "near k = (0, 0.46, 0.5)", "distance_to_the_next_conduction_band_eV": 0.2, "hole_mass_mₑ": 2.9, "hole_masses_by_direction_mₑ": {"at 19° from a": 1.8, "along b": 3.2, "at 19° from the normal to the ab plane": 6.1}, "hole_density_of_states_mass_mₑ": 3.7, "effective_density_of_valence_states_at_300_K_per_cm3": 1.8e+20, "valence_top_at": "zone-boundary point k = (1, 0, 0)", "distance_to_the_next_valence_band_eV": 0.17}, "ground_state": {"method": "r²SCAN", "program": "dft", "energy_above_hull_meV_per_atom": 0, "magnetic_order": "none"}, "notes_on_the_results": {"notes": ["The gap of these bands, 1.54 eV, is well under HSE06's with spin–orbit coupling, 2.91, so their edges may be other states than the real ones, or have other shapes.", "The remaining notes are on the crystal's structure and ground state.", "The crystal's relaxation moved far from the starting structure."], "on_the_method": {"known_error": "We have no test on bands as narrow as its electrons', whose masses depend strongly on the functional, and whose real carriers often hop as small polarons."}}, "run_times": {"this_property": ["r²SCAN single point with band energies, 5 runs (13 atoms, 81 k-points): from 4 s (bands at 95 k-points) to 20 s (bands at 158 k-points) on 16 vCPUs, summing to 63 s.", "r²SCAN single point with band energies (13 atoms, 81 k-points, bands at 2 k-points): 10 s on 4 vCPUs (Intel Xeon).", "BoltzTraP2, band interpolation and Boltzmann transport (13 atoms, 4 bands, 511 irreducible k-points): 10 s on 4 vCPUs (Intel Xeon).", "Together these used 18 vCPU-minutes."]}}